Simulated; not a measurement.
{"subject": "Segregation of Ag to the Σ5 (001) twist boundary of Rh (fcc)", "series": ["Guests at the Σ5 (001) twist boundary of Rh (fcc), in which the guest changes", "Ag at the grain boundaries of Rh (fcc), in which the boundary changes", "Ag at the Σ5 (001) twist boundary of fcc metals, in which the host changes"], "method": "Plane-wave PAW r²SCAN, at a cutoff of 450 eV, with no spin–orbit coupling, zero-point energy or entropy. The periodic cell has 150 sites and one guest for every 0.72 nm² of the boundary, 8.5 Å from its images. Its size is fixed, and its second boundary, whose atoms are held, is 13.6 Å away. The learned potential PET-MAD proposed forms at the boundary from 35 starts. r²SCAN relaxed 7 of those forms, mostly the likeliest to be lowest. The perfect crystal, in a cell of 108 sites, was searched likewise. The starts had the guest both on sites and in holes, and an atom that it replaces goes to the perfect crystal. The boundary has more symmetry than the whole cell, so some of the forms that were relaxed may be near copies. Only the lowest of any that match is listed. A guest beside a vacancy wasn't tried, and a large one may lie lower there. Relaxations ran to 0.015 eV/Å, looser than the program's default, on 5 k-points with a Gaussian smearing of 0.25 eV. Each energy is a single point on 27 k-points, at a smearing of 0.15 eV, with a search for lower electronic states, extrapolated to no smearing. In those the program solves a few k-points and interpolates to the rest, which isn't its default, and the search's trials take a coarser mesh. The other cells' meshes are about as dense. The other methods are such single points on r²SCAN's lowest structures, scaled to their own volume of Rh: PBEsol (360 eV, lengths × 0.9943) and RPBE (360 eV, lengths × 1.0142). Neighbours are an element's atoms up to 1.25 times as far as its nearest. A segregation energy is a form's energy less that of the guest's lowest form in the perfect crystal, so a negative one means that the boundary binds it. Whether the guest would dissolve or precipitate isn't tested.", "known_errors": "In our tests on 14 cases in metals, twice the area moved the lowest segregation energy by 0.04 eV on average (6% of the mean size, and at most 0.20 eV), and the change in the work of separation by 0.05 eV on average (5% of the mean size, and at most 0.39 eV). Harder searches on other potentials found a form over 0.05 eV lower, in the bulk or at the boundary, in none of 40 random cases, and on the faces in 1 of 40.", "lab_check": "This sort missed its lab check, of segregation energies in metals. Differences between guests' enthalpies in one metal were off by 0.43 eV, or 139% of their measured size. The median of three of our higher-energy boundaries stood for a polycrystal. Ours is the lowest site's energy at 0 K, while a measurement is made hot, and averages over many sites.", "clean_boundary": {"method": "r²SCAN", "crystal": "fcc", "sigma": 5, "disorientation_deg": 36.87, "energy_J_m2": 1.203, "excess_volume_A": 0.25, "work_of_separation_J_m2": 4.09, "roomiest_hole_radius_A": 2.0, "roomiest_hole_radius_in_the_bulk_A": 1.9, "repeat_in_coincidence_cells": 1, "found_by": "A search of 1,241 trials on interatomic potentials, ranked by the learned PET-MAD, varied the grains' slide, the boundary's number of atoms and its repeat, at the crystal's composition. r²SCAN relaxed the lowest candidates, and this is the lowest of those that ended soundly, or the simplest that ties with it. Another form lies within 3% of its energy."}, "in_the_perfect_crystal": [{"form": "in place of Rh", "r²SCAN": {"site_without_the_guest": {"neighbours": "12 Rh at a mean 2.69 Å", "Voronoi_volume_A3": 13.7}, "guest_to_neighbours_A": {"Rh": [2.73, 2.73, 2.73, 2.73, 2.73, 2.73, 2.73, 2.73, 2.73, 2.73, 2.73, 2.73]}, "guest_Voronoi_volume_A3": 14.4, "largest_move_of_the_host_A": 0.04, "guest_Bader_charge_e": 0.06}}], "at_the_boundary": [{"form": "in place of Rh, 0.9 Å from the plane (the roomiest site)", "r²SCAN": {"site_without_the_guest": {"neighbours": "12 Rh at a mean 2.77 Å", "Voronoi_volume_A3": 15.3}, "guest_to_neighbours_A": {"Rh": [2.78, 2.78, 2.78, 2.78, 2.79, 2.79, 2.8, 2.8, 2.84, 2.84, 2.84, 2.84]}, "guest_Voronoi_volume_A3": 16.0, "largest_move_of_the_host_A": 0.06, "guest_Bader_charge_e": 0.07, "segregation_energy_eV": -0.71}}, {"form": "in place of Rh, 1.1 Å from the plane", "r²SCAN": {"site_without_the_guest": {"neighbours": "10 Rh at a mean 2.66 Å", "Voronoi_volume_A3": 14.5}, "guest_to_neighbours_A": {"Rh": [2.53, 2.7, 2.7, 2.72, 2.73, 2.73, 2.74, 2.76, 2.76, 2.82]}, "guest_Voronoi_volume_A3": 15.6, "largest_move_of_the_host_A": 0.12, "guest_Bader_charge_e": 0.05, "segregation_energy_eV": -0.33}}, {"form": "in place of Rh, 3.0 Å from the plane (the tightest site)", "r²SCAN": {"site_without_the_guest": {"neighbours": "12 Rh at a mean 2.67 Å", "Voronoi_volume_A3": 13.5}, "guest_to_neighbours_A": {"Rh": [2.69, 2.69, 2.69, 2.69, 2.7, 2.7, 2.7, 2.7, 2.74, 2.74, 2.74, 2.74]}, "guest_Voronoi_volume_A3": 14.1, "largest_move_of_the_host_A": 0.05, "guest_Bader_charge_e": 0.06, "segregation_energy_eV": -0.01}}], "lowest_form": {"segregation_energy_eV": {"r²SCAN": -0.71, "PBEsol": -0.69, "RPBE": -0.67}, "agreement": "The methods agree on the sign. In r²SCAN, PBEsol and RPBE the boundary binds the guest. They span 0.04 eV, or 6% of the largest."}, "cohesion": {"method": "The cell is parted at the weakest cut that was found for the clean boundary (others may be as weak) by 13 Å of vacuum, with a dipole correction, and relaxed. The change in the work of separation is the guest's energy on the faces less that in its lowest form at the boundary (Rice and Wang's measure), so a positive one strengthens it and a negative one embrittles it. This is ideal brittle parting, with no plasticity, and it matters only as far as the guest gathers there. r²SCAN relaxed 2 of the potential's forms on the faces.", "lab_check": "This sort passed its lab check, of the sign of a guest's effect on cohesion in metals. Most of those measurements are loose, and the size of the change is unchecked.", "with_the_guest_in_its_lowest_form_on_or_just_under_either_face": {"form": "in place of Rh, 0.4 Å beyond the outermost plane of a face", "r²SCAN": {"site_without_the_guest": {"neighbours": "8 Rh at a mean 2.66 Å"}, "guest_off_that_site_A": 0.38, "guest_to_neighbours_A": {"Rh": [2.77, 2.77, 2.78, 2.78, 2.89, 2.89, 2.89, 2.89]}, "largest_move_of_the_host_A": 0.07, "guest_Bader_charge_e": 0.07, "change_in_work_function_eV": -0.07, "segregation_energy_eV": -1.36}, "change_in_work_of_separation_eV_per_guest": {"r²SCAN": -0.65, "PBEsol": -0.64, "RPBE": -0.64}, "at_this_coverage": {"r²SCAN": {"J_m2": -0.14, "percent_of_the_clean_work": -3.5}}, "agreement": "The methods agree on the sign. In r²SCAN, PBEsol and RPBE it lowers the work of separation of the boundary. They span 0.01 eV, or 2% of the largest."}, "with_the_guest_left_where_that_cut_finds_it": "the same form"}, "structure": {"about": "The lowest form at the boundary, relaxed in r²SCAN, in Å, from the guest outwards. The boundary is normal to z.", "cell": [[6.009, 6.009, 0.0], [-6.009, 6.009, 0.0], [-1.795, 2.99, 29.013]], "atoms": "Ag 0.00 0.00 0.00; Rh -2.48 1.23 0.26; Rh 1.23 2.47 0.26; Rh -1.23 -2.48 0.26; Rh 2.48 -1.23 0.26; Rh -0.60 -1.81 -2.04; Rh 1.81 -0.59 -2.04; Rh 0.59 1.82 -2.04; Rh -1.82 0.60 -2.05; Rh -0.60 1.80 2.11; Rh 0.61 -1.80 2.11; Rh -1.80 -0.60 2.11; Rh 1.80 0.60 2.11; Rh -1.20 3.57 0.28; Rh 3.58 1.20 0.29; Rh -3.58 -1.21 0.28; Rh 1.20 -3.58 0.29; Rh 0.00 0.01 -3.87; Rh 0.00 0.00 4.01; Rh 3.00 -3.00 -1.78; Rh -3.01 -3.00 -1.78; Rh 1.21 -2.40 -3.84; Rh 2.41 1.22 -3.84; Rh -2.41 -1.21 -3.84; Rh -1.22 2.42 -3.84; Rh 0.58 -4.22 -2.02; Rh 4.22 0.59 -2.02; Rh -4.23 -0.57 -2.02; Rh -0.59 4.23 -2.02; Rh 0.60 4.22 2.10; Rh -4.22 0.60 2.11; Rh -3.00 3.00 2.14; Rh 4.22 -0.60 2.10; Rh -0.60 -4.22 2.10; Rh 3.01 3.00 2.14; Rh -2.40 1.19 4.01; Rh 1.19 2.40 4.01; Rh -1.19 -2.40 4.01; Rh 2.40 -1.19 4.02; Rh -1.21 -3.60 -3.85; Rh 3.60 -1.21 -3.85; Rh -3.61 1.22 -3.85; Rh 1.21 3.62 -3.85; Rh -1.20 3.61 4.02; Rh 1.20 -3.61 4.02; Rh 3.61 1.19 4.02; Rh -3.61 -1.20 4.02; Rh 0.00 6.01 0.03; Rh 1.81 -0.59 -5.75; Rh -1.81 0.61 -5.75; Rh 0.60 1.82 -5.75; Rh -0.61 -1.80 -5.76; Rh -0.60 1.80 5.91; Rh -1.80 -0.61 5.91; Rh 1.80 0.60 5.91; Rh 0.61 -1.80 5.92; Rh -0.01 -6.00 -3.88; Rh 0.60 -4.19 -5.76; Rh 4.20 0.61 -5.76; Rh 3.00 -3.00 -5.76; Rh -4.21 -0.60 -5.76; Rh -3.01 -3.00 -5.76; Rh -0.61 4.21 -5.76; Rh 0.00 6.01 4.02; Rh -4.21 0.61 5.91; Rh -3.00 3.00 5.91; Rh -0.61 -4.21 5.91; Rh 3.01 3.00 5.91; Rh 4.21 -0.61 5.91; Rh 0.61 4.21 5.92; Rh 0.00 0.01 -7.66; Rh 0.00 0.00 7.81; Rh 2.39 1.21 -7.65; Rh -2.40 -1.19 -7.65; Rh 1.20 -2.40 -7.65; Rh -1.21 2.41 -7.65; Rh -2.40 1.20 7.81; Rh 2.41 -1.20 7.81; Rh 1.21 2.40 7.81; Rh -1.20 -2.41 7.81; Rh 3.61 -1.19 -7.66; Rh -1.21 -3.60 -7.66; Rh 1.20 3.61 -7.66; Rh -1.20 3.60 7.81; Rh 3.61 1.20 7.81; Rh -3.60 -1.20 7.81; Rh 2.40 -4.80 -7.65; Rh -4.80 2.40 7.81; Rh 0.00 -6.00 -7.66; Rh -0.60 -1.80 -9.55; Rh 1.80 -0.60 -9.55; Rh -1.80 0.61 -9.55; Rh 0.59 1.81 -9.55; Rh 0.00 6.01 7.81; Rh -1.80 -0.61 9.71; Rh 0.60 -1.80 9.71; Rh 1.80 0.60 9.71; Rh -0.59 1.80 9.71; Rh -3.00 -2.99 -9.55; Rh 3.00 -2.99 -9.55; Rh 0.59 -4.20 -9.55; Rh -4.21 -0.60 -9.55; Rh 4.21 0.61 -9.55; Rh 0.60 4.21 9.71; Rh -0.59 -4.21 9.71; Rh -4.21 0.60 9.71; Rh -3.00 3.01 9.71; Rh 3.01 3.01 9.71; Rh 5.41 -1.80 -9.55; Rh -1.80 5.40 9.71; Rh -0.01 -0.01 -11.47; Rh 0.01 -0.01 11.62; Rh 2.40 1.21 -11.43; Rh 1.19 -2.39 -11.46; Rh -2.39 -1.20 -11.46; Rh -1.20 2.42 -11.46; Rh -2.40 1.20 11.58; Rh -1.19 -2.40 11.62; Rh 2.39 -1.21 11.62; Rh 1.20 2.42 11.62; Rh -1.20 -3.59 -11.46; Rh 1.19 3.61 -11.46; Rh 3.62 -1.20 -11.46; Rh 3.61 1.20 11.58; Rh -1.19 3.61 11.62; Rh -3.62 -1.21 11.62; Rh 2.40 -4.80 -11.43; Rh -4.81 2.42 11.62; Rh -0.01 -6.02 -11.47; Rh 0.01 5.99 11.62; Rh 0.62 1.79 -13.28; Rh 1.82 -0.58 -13.28; Rh -1.82 0.63 -13.28; Rh -0.61 1.78 13.44; Rh -1.82 -0.59 13.44; Rh 1.82 0.62 13.44; Rh -0.60 -1.80 -13.53; Rh 0.61 -1.80 13.69; Rh -4.18 -0.58 -13.28; Rh 4.19 0.63 -13.28; Rh 2.98 -3.02 -13.28; Rh 0.62 -4.22 -13.28; Rh -3.03 -3.01 -13.28; Rh -2.98 2.99 13.44; Rh -4.19 0.62 13.44; Rh 3.03 2.99 13.44; Rh -0.61 -4.23 13.44; Rh 0.61 4.20 13.69; Rh -1.82 5.42 13.44; Rh 5.41 -1.80 -13.53"}, "run_times": ["relaxations with the learned potential PET-MAD, which propose the guest's sites, 3 runs (108 to 150 atoms): 97 to 275 s each on 16 vCPUs (AMD EPYC, Intel Xeon).", "r²SCAN relaxation, 13 runs (108 to 150 atoms): 100 to 658 s each on 8 vCPUs (AMD EPYC, Intel Xeon).", "r²SCAN single point, with a search for lower electronic states, in the DFT code, 3 runs (108 to 150 atoms): 33 to 117 s each on one H200.", "PBEsol stresses of the perfect crystal, for its lattice, in the DFT code (1 atoms): 6 s on 16 vCPUs (AMD EPYC).", "PBEsol single point, with a search for lower electronic states, in the DFT code, 2 runs (108 atoms): 144 to 359 s each on 8 vCPUs (AMD EPYC).", "RPBE stresses of the perfect crystal, for its lattice, in the DFT code (1 atoms): 5 s on 16 vCPUs (AMD EPYC).", "RPBE single point, with a search for lower electronic states, in the DFT code, 2 runs (108 atoms): 247 to 429 s each on 8 vCPUs (AMD EPYC).", "r²SCAN single point, with a search for lower electronic states, in the DFT code, 8 runs (150 atoms): 1,153 to 3,629 s each on 16 vCPUs (AMD EPYC, AMD EPYC 9755, Intel Xeon).", "PBEsol single point, with a search for lower electronic states, in the DFT code, 2 runs (150 atoms): 34 to 46 s each on one H100.", "PBEsol single point, with a search for lower electronic states, in the DFT code, 2 runs (150 atoms): 31 to 41 s each on one H200.", "RPBE single point, with a search for lower electronic states, in the DFT code, 2 runs (150 atoms): 28 to 37 s each on one H100.", "RPBE single point, with a search for lower electronic states, in the DFT code, 2 runs (150 atoms): 27 to 40 s each on one H200.", "r²SCAN relaxation (150 atoms): 25 s on one H200.", "r²SCAN relaxation, 3 runs (150 to 151 atoms): 18 to 27 s each on one H100.", "r²SCAN single point, with a search for lower electronic states, in the DFT code, 2 runs (150 to 151 atoms): 113 to 119 s each on one H100."]}